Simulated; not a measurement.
{"material": "Immm Nb₃B₄(001) on Fm-3m BaF₂(110)", "family": "metals on semiconductors and insulators", "design": {"substrate": "BaF2", "film": "Nb3B4", "fit": 1}, "method": "One abrupt interface between two stoichiometric slabs in vacuum, at 0 K, with the film strained to the substrate. Indices are on the axes of each space group's standard setting. Each crystal was relaxed beforehand in r²SCAN+rVV10 in VASP. The learned potential PET-MAD ranked its faces and endings, and with D3 chose the arrangement, and but for magnetic metals and some other magnets set the film's thinning and inner displacements and each slab's far face, which DFT holds as they are. r²SCAN+rVV10 in our DFT code (PAW, 480 eV, dipole correction) relaxed up to 6 Å on each side of the interface, and the same atoms of each slab alone, for up to three pairs of endings. The values are those of the pair with the highest work of separation less the cost of its two cuts, which is the potential's less what the bare slabs gain in DFT. Band edges are those of the unstrained bulk crystals in HSE06, plus any spin–orbit shift from r²SCAN in VASP, lined up by the atoms' potentials in each slab's middle, and followed to the interface along any field there.", "check_against_measurements": {"summary": "The barriers were compared with published measurements on 249 pairs, whatever face was measured and with a pair's two barriers related by its measured gap, and were 0.45 eV off for electrons and 0.53 for holes (root mean square), with the largest misses on wide gaps. Their differences between two substrates under one metal beat predicting none, though for electrons only narrowly without the gaps of over 5 eV, but those between two metals on one substrate didn't: they were 0.44 eV off against 0.38, though 70% of those measured at 0.2 eV or more had the right sign. The works were compared with those of 62 pairs, mostly from liquid drops on ceramics or glass and then raised by 28% (the median by which the solid metals' calculated surface energies exceed their liquids' measured surface tensions), and were 0.76 J/m² too high on average, most of all on nitrides, SiC and diamond, and their differences were worse than predicting none (1.04 against 0.54 J/m²). The dipole is unchecked. Where two metals' barriers were calculated to differ by 0.65 eV or more, the measured difference was typically a third of that, so a ranking of metals is the calculation's, and may not hold in real contacts. The 25 electron barriers that were calculated at 0.6 eV or less, with 1.5 eV or more for holes, were 0.5 eV too low on average. About a fifth of the library was added after this comparison: most of its magnets, ordered alloys and semimetals, every crystal of over 24 atoms, and those with Pr, Nd or a noble gas. Eleven electron barriers with those metals, seven of them Cr's, were then 0.77 eV off, or 0.43 without Cr on BN, which was 2.2 eV too low. Three more were stopped unfinished.", "properties": {"electron barrier": {"bar": "missed, with an error in a change of substrate of 0.63 eV, against a bar of 0.40 and 1.31 for predicting no change", "least_change_taken_as_resolved": "0.65 eV"}, "hole barrier": {"bar": "missed, with an error in a change of substrate of 0.80 eV, against a bar of 0.40 and 1.71 for predicting no change", "least_change_taken_as_resolved": "0.8 eV"}}, "failed": {"a barrier's change between two metals on one substrate": "an error of 0.44 eV, against a bar of 0.40 and 0.38 for predicting no change", "work of separation": "an error in a change of 1.04 J/m², against a bar of 0.45 and 0.54 for predicting no change"}}, "known_limit": "Against measurements of liquid metals on crystals with a gap, this method's works of separation did worse than predicting no change. They are those of ideal, clean faces, and can be many times the measured ones, above all on diamond, SiC and nitrides. Our DFT code often warns that a k-mesh, which is shifted off Γ, lacks the crystal's symmetry. For 107 bulk crystals with that warning, the HSE06 gaps were within 0.1 eV of VASP's. Its effect on the slabs is untested.", "warnings": ["Nothing tests how far the two crystals would react in time, or whether this interface could be grown. Other faces, endings or oxygen contents can give very different values."], "caution": "Some of these results are doubtful; see the notes after them.", "substrate": {"formula": "BaF2", "space_group": "Fm-3m", "lattice_lengths_A": [6.155, 6.155, 6.155], "face": "(110)", "cells_in_the_ending": 1, "outer_planes_before_relaxing": "BaF₂, BaF₂ at 2.2 Å", "on_the_relaxed_bare_face": "each element's outermost atom lies at a depth of 0.0 Å for F and 0.1 Å for Ba", "hse06_gap_eV": 8.84, "r2scan_rvv10_gap_without_spin_orbit_coupling_eV": 7.31, "spin_orbit_coupling_included": true, "bare_ionisation_energy_eV": 8.22, "bare_electron_affinity_eV": -0.62}, "film": {"formula": "Nb3B4", "space_group": "Immm", "lattice_lengths_A": [3.141, 3.298, 14.069], "face": "(001)", "cells_in_the_ending": 1, "outer_planes_before_relaxing": "Nb, B at 0.7 Å, B at 1.7 Å, Nb at 2.6 Å", "on_the_relaxed_bare_face": "each element's outermost atom lies at a depth of 0.0 Å for Nb and 0.7 Å for B", "note": "The lattice lengths are the unstrained crystal's, and the bare levels the strained film's.", "bare_work_function_eV": 4.2}, "fit": "8 cells of Nb₃B₄(001) on 3 of BaF₂(110), with [100] along [001], in 80.4 Å² and 193 atoms; the film is strained by −1.0% and −2.0% in the plane and +0.8% along its normal", "values": {"electron_barrier_eV": 1.96, "hole_barrier_eV": 6.88, "work_of_separation_J_per_m2": 0.83, "shortest_distance_across_A": 2.13, "interface_dipole_eV": 2.85}, "standard_errors": {}, "definitions": {"electron_barrier_eV": "The substrate's conduction edge less the Fermi level.", "hole_barrier_eV": "The Fermi level less the substrate's valence edge.", "work_of_separation_J_per_m2": "The energy to part the interface into two relaxed slabs, with the film still strained.", "shortest_distance_across_A": "The shortest distance between an atom of the substrate and one of the film.", "interface_dipole_eV": "How far joining raises the film's levels against the substrate's, from where a common vacuum level puts them."}, "search": ["the learned potential PET-MAD, with D3's dispersion, relaxed 32 placings, and has a work of separation of 0.90 J/m² for this one", "BaF₂ ends, before relaxing and in one cell of its face, in BaF₂, BaF₂ at 2.2 Å", "Nb₃B₄ ends, before relaxing and in one cell of its face, in Nb, B at 0.7 Å, B at 1.7 Å, Nb at 2.6 Å"], "other_endings": [], "bonding": "shortest distance across 2.13 Å (Nb–F, the film's atom first); contacts within 1.17 times their covalent radii and 0.7 Å of both atoms' shortest: Nb–F 6.2 per nm² at 2.13–2.28 Å, Nb–Ba 3.7 per nm² at 3.30–3.45 Å, B–Ba 1.2 per nm² at 3.34 Å", "structure": {"cell_A": [[0.0, 6.155, 0.0], [-13.057, 0.0, 0.0], [0.0, 0.0, 46.08]], "symbols": "Ba F F Ba F F Ba F F Ba F F Ba F F Ba F F Ba F F Ba F F Ba F F Ba F F Ba F F Ba F F Ba F F Ba F F Ba F F Ba F F Ba F F Ba F F Ba F F Ba F F Ba F F Ba F F Ba F F Ba F F Ba F F Ba F F Ba F F Nb B B Nb B B Nb Nb B B Nb B B Nb Nb B B Nb B B Nb Nb B B Nb B B Nb Nb B B Nb B B Nb Nb B B Nb B B Nb Nb B B Nb B B Nb Nb B B Nb B B Nb Nb B B Nb B B Nb Nb B B Nb B B Nb Nb B B Nb B B Nb Nb B B Nb B B Nb Nb B B Nb B B Nb Nb B B Nb B B Nb Nb B B Nb B B Nb Nb B B Nb B B Nb", "substrate_atoms": 81, "positions_from_the_learned_potential_A": [[-8.71, 0.0, 6.97], [-6.53, 1.42, 6.89], [-6.53, 4.73, 6.88], [-6.53, 3.08, 8.95], [-8.71, 4.63, 9.03], [-8.7, 1.53, 9.03], [-8.71, 0.0, 11.22], [-6.53, 1.55, 11.19], [-6.53, 4.61, 11.19], [-6.53, 3.08, 13.39], [-8.7, 4.62, 13.39], [-8.7, 1.54, 13.39], [-8.7, 0.0, 15.57], [-6.53, 1.54, 15.57], [-6.53, 4.62, 15.57], [-6.53, 3.08, 17.74], [-8.7, 4.62, 17.74], [-8.7, 1.54, 17.74], [-8.69, 6.15, 19.88], [-6.54, 1.55, 20.02], [-6.54, 4.58, 20.04], [-6.51, 3.01, 22.16], [-8.76, 4.55, 22.21], [-8.86, 1.61, 22.12], [-8.96, 0.03, 24.14], [-6.58, 0.53, 23.37], [-5.14, 4.02, 24.91], [-4.35, 0.0, 6.97], [-2.18, 1.42, 6.89], [-2.18, 4.73, 6.88], [-2.18, 3.08, 8.95], [-4.35, 4.63, 9.03], [-4.35, 1.53, 9.03], [-4.35, 0.0, 11.22], [-2.18, 1.55, 11.19], [-2.18, 4.61, 11.19], [-2.18, 3.08, 13.39], [-4.35, 4.62, 13.39], [-4.35, 1.54, 13.39], [-4.35, 0.0, 15.57], [-2.18, 1.54, 15.57], [-2.18, 4.62, 15.57], [-2.18, 3.08, 17.74], [-4.35, 4.62, 17.74], [-4.35, 1.54, 17.74], [-4.38, 6.15, 19.86], [-2.16, 1.55, 19.99], [-2.17, 4.62, 19.99], [-2.17, 3.1, 22.08], [-4.3, 4.6, 22.09], [-4.24, 1.63, 22.06], [-4.18, 0.05, 24.09], [-2.02, 1.51, 24.75], [-2.02, 4.48, 24.75], [-0.0, 0.0, 6.97], [-10.88, 1.42, 6.89], [-10.88, 4.73, 6.88], [-10.88, 3.08, 8.95], [-0.0, 4.63, 9.03], [-13.06, 1.53, 9.03], [-0.0, 0.0, 11.22], [-10.88, 1.55, 11.19], [-10.88, 4.61, 11.19], [-10.88, 3.08, 13.39], [0.0, 4.62, 13.39], [0.0, 1.54, 13.39], [0.0, 0.0, 15.57], [-10.88, 1.54, 15.57], [-10.88, 4.62, 15.57], [-10.88, 3.08, 17.74], [0.0, 4.62, 17.74], [0.0, 1.54, 17.74], [-0.01, 0.01, 19.83], [-10.91, 1.55, 19.99], [-10.88, 4.62, 20.01], [-10.94, 3.08, 22.09], [-0.02, 4.6, 22.09], [-0.02, 1.56, 22.15], [-0.07, 6.09, 24.17], [-11.16, 1.47, 24.75], [-11.18, 4.5, 24.73], [-6.62, 2.9, 39.2], [-4.99, 4.44, 38.47], [-4.99, 2.9, 37.53], [-6.62, 4.44, 36.62], [-4.99, 5.98, 35.71], [-8.26, 4.44, 34.76], [-6.62, 5.98, 34.02], [-4.99, 4.44, 32.18], [-6.62, 2.9, 31.46], [-6.62, 4.44, 30.51], [-8.26, 2.9, 29.61], [-6.61, 4.43, 28.71], [-6.63, 5.96, 27.77], [-8.24, 4.41, 27.09], [-3.36, 2.9, 39.2], [-1.73, 4.44, 38.47], [-1.73, 2.9, 37.53], [-3.36, 4.44, 36.62], [-1.73, 5.98, 35.71], [-4.99, 4.44, 34.76], [-3.36, 5.98, 34.02], [-1.73, 4.44, 32.18], [-3.35, 2.9, 31.43], [-3.34, 4.44, 30.48], [-4.98, 2.9, 29.6], [-3.36, 4.44, 28.64], [-3.37, 5.97, 27.69], [-5.05, 4.4, 26.95], [-0.1, 2.9, 39.2], [-11.52, 4.44, 38.47], [-11.52, 2.9, 37.53], [-0.1, 4.44, 36.62], [-11.52, 5.98, 35.71], [-1.73, 4.44, 34.76], [-0.1, 5.98, 34.02], [-11.52, 4.44, 32.18], [-0.1, 2.9, 31.41], [-0.1, 4.44, 30.45], [-1.72, 2.9, 29.54], [-0.09, 4.45, 28.57], [-0.09, 5.99, 27.6], [-1.78, 4.42, 26.88], [-9.89, 2.9, 39.2], [-8.26, 4.44, 38.47], [-8.26, 2.9, 37.53], [-9.89, 4.44, 36.62], [-8.26, 5.98, 35.71], [-11.52, 4.44, 34.76], [-9.89, 5.98, 34.02], [-8.26, 4.44, 32.18], [-9.9, 2.9, 31.44], [-9.91, 4.44, 30.49], [-11.54, 2.9, 29.54], [-9.9, 4.45, 28.67], [-9.88, 5.98, 27.71], [-11.44, 4.42, 26.88], [-6.62, 5.98, 39.2], [-4.99, 1.36, 38.47], [-4.99, 5.98, 37.53], [-6.62, 1.36, 36.62], [-4.99, 2.9, 35.71], [-8.26, 1.36, 34.76], [-6.62, 2.9, 34.02], [-4.99, 1.36, 32.18], [-6.62, 5.97, 31.46], [-6.62, 1.36, 30.51], [-8.26, 5.97, 29.62], [-6.62, 1.35, 28.73], [-6.62, 2.89, 27.78], [-8.21, 1.38, 27.11], [-3.36, 5.98, 39.2], [-1.73, 1.36, 38.47], [-1.73, 5.98, 37.53], [-3.36, 1.36, 36.62], [-1.73, 2.9, 35.71], [-4.99, 1.36, 34.76], [-3.36, 2.9, 34.02], [-1.73, 1.36, 32.18], [-3.35, 5.97, 31.43], [-3.35, 1.36, 30.48], [-4.98, 5.96, 29.59], [-3.35, 1.35, 28.66], [-3.39, 2.9, 27.73], [-5.03, 1.35, 27.11], [-0.1, 5.98, 39.2], [-11.52, 1.36, 38.47], [-11.52, 5.98, 37.53], [-0.1, 1.36, 36.62], [-11.52, 2.9, 35.71], [-1.73, 1.36, 34.76], [-0.1, 2.9, 34.02], [-11.52, 1.36, 32.18], [-0.1, 5.98, 31.41], [-0.1, 1.36, 30.45], [-1.71, 5.98, 29.52], [-0.1, 1.37, 28.57], [-0.09, 2.91, 27.65], [-1.8, 1.42, 26.9], [-9.89, 5.98, 39.2], [-8.26, 1.36, 38.47], [-8.26, 5.98, 37.53], [-9.89, 1.36, 36.62], [-8.26, 2.9, 35.71], [-11.52, 1.36, 34.76], [-9.89, 2.9, 34.02], [-8.26, 1.36, 32.18], [-9.9, 5.98, 31.44], [-9.91, 1.36, 30.49], [-11.54, 5.98, 29.52], [-9.9, 1.36, 28.67], [-9.87, 2.9, 27.75], [-11.44, 1.42, 26.9]], "relaxed_positions_A": [[-8.71, 0.0, 6.97], [-6.53, 1.42, 6.89], [-6.53, 4.73, 6.88], [-6.53, 3.08, 8.95], [-8.71, 4.63, 9.03], [-8.7, 1.53, 9.03], [-8.71, 0.0, 11.22], [-6.53, 1.55, 11.19], [-6.53, 4.61, 11.19], [-6.53, 3.08, 13.39], [-8.7, 4.62, 13.39], [-8.7, 1.54, 13.39], [-8.7, 0.0, 15.57], [-6.53, 1.54, 15.57], [-6.53, 4.62, 15.57], [-6.53, 3.08, 17.74], [-8.7, 4.62, 17.74], [-8.7, 1.54, 17.74], [-8.67, 6.15, 19.95], [-6.54, 1.58, 19.95], [-6.54, 4.56, 19.96], [-6.53, 3.03, 22.23], [-8.8, 4.52, 22.08], [-8.85, 1.63, 22.04], [-8.91, 0.01, 24.04], [-6.58, 0.21, 22.88], [-5.03, 3.86, 24.79], [-4.35, 0.0, 6.97], [-2.18, 1.42, 6.89], [-2.18, 4.73, 6.88], [-2.18, 3.08, 8.95], [-4.35, 4.63, 9.03], [-4.35, 1.53, 9.03], [-4.35, 0.0, 11.22], [-2.18, 1.55, 11.19], [-2.18, 4.61, 11.19], [-2.18, 3.08, 13.39], [-4.35, 4.62, 13.39], [-4.35, 1.54, 13.39], [-4.35, 0.0, 15.57], [-2.18, 1.54, 15.57], [-2.18, 4.62, 15.57], [-2.18, 3.08, 17.74], [-4.35, 4.62, 17.74], [-4.35, 1.54, 17.74], [-4.4, 6.16, 19.93], [-2.17, 1.55, 19.95], [-2.17, 4.61, 19.95], [-2.16, 3.08, 22.16], [-4.28, 4.56, 22.01], [-4.26, 1.65, 22.01], [-4.26, 0.02, 24.01], [-2.08, 1.5, 24.57], [-2.07, 4.51, 24.59], [-0.0, 0.0, 6.97], [-10.88, 1.42, 6.89], [-10.88, 4.73, 6.88], [-10.88, 3.08, 8.95], [-0.0, 4.63, 9.03], [-13.06, 1.53, 9.03], [-0.0, 0.0, 11.22], [-10.88, 1.55, 11.19], [-10.88, 4.61, 11.19], [-10.88, 3.08, 13.39], [0.0, 4.62, 13.39], [0.0, 1.54, 13.39], [0.0, 0.0, 15.57], [-10.88, 1.54, 15.57], [-10.88, 4.62, 15.57], [-10.88, 3.08, 17.74], [0.0, 4.62, 17.74], [0.0, 1.54, 17.74], [-0.01, 0.0, 19.88], [-10.9, 1.55, 19.95], [-10.89, 4.6, 19.97], [-10.95, 3.07, 22.17], [-0.03, 4.59, 22.04], [-0.03, 1.54, 22.07], [-0.08, 6.11, 24.13], [-11.13, 1.46, 24.58], [-11.14, 4.52, 24.57], [-6.62, 2.9, 39.1], [-4.99, 4.44, 38.38], [-4.99, 2.91, 37.44], [-6.62, 4.44, 36.52], [-4.99, 5.98, 35.62], [-8.25, 4.44, 34.66], [-6.62, 5.98, 33.92], [-4.99, 4.44, 32.08], [-6.62, 2.91, 31.34], [-6.62, 4.44, 30.4], [-8.26, 2.91, 29.48], [-6.61, 4.45, 28.58], [-6.61, 5.96, 27.67], [-8.2, 4.41, 26.92], [-3.35, 2.9, 39.1], [-1.72, 4.44, 38.38], [-1.72, 2.91, 37.44], [-3.35, 4.44, 36.52], [-1.72, 5.98, 35.62], [-4.99, 4.44, 34.66], [-3.35, 5.98, 33.92], [-1.72, 4.44, 32.08], [-3.34, 2.91, 31.32], [-3.34, 4.44, 30.37], [-4.97, 2.91, 29.48], [-3.36, 4.45, 28.49], [-3.39, 5.97, 27.55], [-5.05, 4.41, 26.85], [-0.09, 2.9, 39.1], [-11.52, 4.44, 38.38], [-11.51, 2.91, 37.44], [-0.09, 4.44, 36.52], [-11.52, 5.98, 35.62], [-1.72, 4.44, 34.66], [-0.09, 5.98, 33.92], [-11.51, 4.44, 32.08], [-0.09, 2.91, 31.3], [-0.09, 4.45, 30.35], [-1.71, 2.91, 29.43], [-0.09, 4.46, 28.43], [-0.08, 5.99, 27.47], [-1.76, 4.43, 26.79], [-9.88, 2.9, 39.1], [-8.25, 4.44, 38.38], [-8.25, 2.91, 37.44], [-9.88, 4.44, 36.52], [-8.25, 5.98, 35.62], [-11.52, 4.44, 34.66], [-9.88, 5.98, 33.92], [-8.25, 4.44, 32.08], [-9.89, 2.91, 31.32], [-9.89, 4.45, 30.37], [-11.52, 2.91, 29.44], [-9.89, 4.45, 28.5], [-9.86, 5.98, 27.55], [-11.45, 4.43, 26.79], [-6.62, 5.98, 39.1], [-4.99, 1.36, 38.38], [-4.99, 5.98, 37.44], [-6.62, 1.37, 36.52], [-4.99, 2.91, 35.62], [-8.25, 1.37, 34.66], [-6.62, 2.91, 33.92], [-4.99, 1.37, 32.08], [-6.62, 5.98, 31.34], [-6.62, 1.36, 30.4], [-8.26, 5.98, 29.48], [-6.61, 1.35, 28.6], [-6.61, 2.91, 27.7], [-8.17, 1.39, 26.94], [-3.35, 5.98, 39.1], [-1.72, 1.36, 38.38], [-1.72, 5.98, 37.44], [-3.35, 1.37, 36.52], [-1.72, 2.91, 35.62], [-4.99, 1.37, 34.66], [-3.35, 2.91, 33.92], [-1.72, 1.37, 32.08], [-3.34, 5.98, 31.32], [-3.34, 1.37, 30.37], [-4.97, 5.98, 29.48], [-3.36, 1.36, 28.51], [-3.38, 2.91, 27.6], [-5.06, 1.37, 26.96], [-0.09, 5.98, 39.1], [-11.52, 1.36, 38.38], [-11.51, 5.98, 37.44], [-0.09, 1.37, 36.52], [-11.52, 2.91, 35.62], [-1.72, 1.37, 34.66], [-0.09, 2.91, 33.92], [-11.51, 1.37, 32.08], [-0.09, 5.98, 31.3], [-0.09, 1.37, 30.35], [-1.72, 5.98, 29.42], [-0.09, 1.36, 28.44], [-0.09, 2.92, 27.55], [-1.78, 1.39, 26.83], [-9.88, 5.98, 39.1], [-8.25, 1.36, 38.38], [-8.25, 5.98, 37.44], [-9.88, 1.37, 36.52], [-8.25, 2.91, 35.62], [-11.52, 1.37, 34.66], [-9.88, 2.91, 33.92], [-8.25, 1.37, 32.08], [-9.89, 5.98, 31.32], [-9.89, 1.36, 30.37], [-11.52, 5.98, 29.42], [-9.88, 1.36, 28.51], [-9.86, 2.91, 27.63], [-11.46, 1.41, 26.82]], "largest_force_eV_per_A": 0.076}, "notes_on_the_results": {"warnings": ["The joined cell has rearranged, moving an atom of F in BaF₂ by 1.9 Å, and another search could end elsewhere."]}, "run_times": ["structure search with the learned potential PET-MAD and D3 (193 atoms): 295 s on 16 vCPUs (AMD EPYC).", "r²SCAN+rVV10 potentials and edges of a bulk crystal in our DFT code (3 atoms): 10 s on 16 vCPUs (AMD EPYC).", "HSE06 band edges of a bulk crystal in our DFT code (3 atoms): 6 s on 16 vCPUs (AMD EPYC).", "r²SCAN+rVV10 relaxation of a slab in our DFT code (193 atoms): 3,650 s on 16 vCPUs (Intel Xeon).", "r²SCAN+rVV10 relaxation of a slab in our DFT code, 3 runs (81 to 193 atoms): 159 to 729 s each on 16 vCPUs (Intel Xeon).", "r²SCAN+rVV10 single point of a slab in our DFT code (193 atoms): 301 s on 60 vCPUs (Intel Xeon).", "r²SCAN+rVV10 single point of a slab in our DFT code, 2 runs (81 to 112 atoms): 155 to 156 s each on 16 vCPUs (Intel Xeon)."]}